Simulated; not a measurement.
{"material": "P6₃/mmc BN(0001) on P2₁/m TiS₃(001)", "family": "junctions of semiconductors and insulators", "design": {"substrate": "TiS3", "film": "BN", "fit": 1}, "method": "One abrupt interface between two stoichiometric slabs in vacuum, at 0 K, with the film strained to the substrate. Indices are on the axes of each space group's standard setting. Each crystal was relaxed beforehand in r²SCAN+rVV10 in VASP. The learned potential PET-MAD ranked its faces and endings, and with D3 chose the arrangement, and but for magnetic metals and some other magnets set the film's thinning and inner displacements and each slab's far face, which DFT holds as they are. r²SCAN+rVV10 in our DFT code (PAW, 480 eV, dipole correction) relaxed up to 6 Å on each side of the interface, and the same atoms of each slab alone, for up to three pairs of endings. The values are those of the pair with the highest work of separation less the cost of its two cuts, which is the potential's less what the bare slabs gain in DFT. Band edges are those of the unstrained bulk crystals in HSE06, plus any spin–orbit shift from r²SCAN in VASP, lined up by the atoms' potentials in each slab's middle, and followed to the interface along any field there.", "check_against_measurements": {"summary": "The valence offsets were compared with published measurements on 103 pairs, whatever face was measured, and the conduction offsets on 40, many of them derived from measured gaps. They were 0.91 and 0.93 eV off (root mean square). Half of the valence offsets were within 0.38 eV, but 19 missed by over 1 eV, and the worst by 3.9 eV. Sorted afterwards, those with a face that is said to be made neutral by a partly filled plane, or with a warning of a field, did no better than predicting no change, and those with a gap of over 6 eV were about 1.2 eV off. The work and the dipole are unchecked. About a fifth of the library was added after this comparison: most of its magnets, ordered alloys and semimetals, every crystal of over 24 atoms, and those with Pr, Nd or a noble gas.", "properties": {"valence offset": {"bar": "missed, with a mean error in a change of 0.92 eV, against a bar of 0.35 and 1.76 for predicting no change", "least_change_taken_as_resolved": "0.95 eV"}, "conduction offset": {"bar": "missed, with a mean error in a change of 0.70 eV, against a bar of 0.35 and 1.42 for predicting no change", "least_change_taken_as_resolved": "0.95 eV"}}}, "warnings": ["Nothing tests how far the two crystals would react in time, or whether this interface could be grown. Other faces, endings or oxygen contents can give very different values."], "substrate": {"formula": "TiS3", "space_group": "P2_1/m", "lattice_lengths_A": [4.988, 3.403, 8.81], "face": "(001)", "cells_in_the_ending": 1, "outer_planes_before_relaxing": "S₂, Ti at 1.5 Å, S at 2.4 Å", "on_the_relaxed_bare_face": "each element's outermost atom lies at a depth of 0.0 Å for S and 1.5 Å for Ti", "hse06_gap_eV": 1.09, "r2scan_rvv10_gap_without_spin_orbit_coupling_eV": 0.49, "spin_orbit_coupling_included": false, "bare_ionisation_energy_eV": 5.85, "bare_electron_affinity_eV": 4.76}, "film": {"formula": "BN", "space_group": "P6_3/mmc", "lattice_lengths_A": [2.502, 2.502, 6.471], "face": "(0001)", "cells_in_the_ending": 1, "outer_planes_before_relaxing": "BN, BN at 3.2 Å", "on_the_relaxed_bare_face": "each element's outermost atom lies at a depth of 0.0 Å for N and 0.0 Å for B", "note": "The lattice lengths are the unstrained crystal's, and the bare levels the strained film's.", "hse06_gap_eV": 5.52, "r2scan_rvv10_gap_without_spin_orbit_coupling_eV": 4.72, "spin_orbit_coupling_included": false, "bare_ionisation_energy_eV": 6.91, "bare_electron_affinity_eV": 1.39}, "fit": "12 cells of BN(0001) on 4 of TiS₃(001), with [11-20] along [100], in 67.9 Å² and 240 atoms; the film is strained by +4.7% and −0.3% in the plane and +0.6% along its normal", "values": {"valence_offset_eV": -1.17, "conduction_offset_eV": 3.26, "work_of_separation_J_per_m2": 0.34, "shortest_distance_across_A": 3.37, "interface_dipole_eV": -0.11, "alignment": "straddling (type I), with the lower conduction edge in TiS₃ and the higher valence edge in TiS₃"}, "standard_errors": {}, "definitions": {"valence_offset_eV": "The film's valence edge less the substrate's.", "conduction_offset_eV": "The film's conduction edge less the substrate's.", "work_of_separation_J_per_m2": "The energy to part the interface into two relaxed slabs, with the film still strained.", "shortest_distance_across_A": "The shortest distance between an atom of the substrate and one of the film.", "interface_dipole_eV": "How far joining raises the film's levels against the substrate's, from where a common vacuum level puts them."}, "search": ["the learned potential PET-MAD, with D3's dispersion, relaxed 32 placings, and has a work of separation of 0.35 J/m² for this one", "TiS₃ ends, before relaxing and in one cell of its face, in S₂, Ti at 1.5 Å, S at 2.4 Å", "BN ends, before relaxing and in one cell of its face, in BN, BN at 3.2 Å"], "other_endings": [], "bonding": "shortest distance across 3.37 Å (B–S, the film's atom first); contacts within 1.17 times their covalent radii and 0.7 Å of both atoms' shortest: none", "structure": {"cell_A": [[0.0, 4.988, 0.0], [-13.611, 0.0, 0.0], [0.0, 0.0, 57.6]], "symbols": "S S Ti S S Ti S S S S Ti S S Ti S S S S Ti S S Ti S S S S Ti S S Ti S S S S Ti S S Ti S S S S Ti S S Ti S S S S Ti S S Ti S S S S Ti S S Ti S S S S Ti S S Ti S S S S Ti S S Ti S S S S Ti S S Ti S S S S Ti S S Ti S S B N B N B N B N B N B N B N B N B N B N B N B N B N B N B N B N B N B N B N B N B N B N B N B N B N B N B N B N B N B N B N B N B N B N B N B N B N B N B N B N B N B N B N B N B N B N B N B N B N B N B N B N B N B N B N B N B N B N B N B N B N B N B N B N B N B N B N B N B N B N B N B N", "substrate_atoms": 96, "positions_from_the_learned_potential_A": [[-9.35, 4.88, 7.21], [-9.36, 1.92, 7.21], [-7.66, 0.9, 8.71], [-7.66, 3.4, 9.61], [-9.36, 0.9, 10.47], [-9.36, 3.39, 11.37], [-7.66, 2.37, 12.86], [-7.66, 4.4, 12.89], [-9.36, 1.03, 15.92], [-9.36, 3.06, 15.95], [-7.66, 2.03, 17.44], [-7.66, 4.53, 18.33], [-9.36, 2.03, 19.21], [-9.36, 4.53, 20.11], [-7.66, 3.51, 21.6], [-7.66, 0.55, 21.62], [-9.36, 2.17, 24.66], [-9.36, 4.2, 24.68], [-7.66, 3.17, 26.17], [-7.65, 0.68, 27.06], [-9.36, 3.17, 27.93], [-9.36, 0.68, 28.82], [-7.65, 4.67, 30.34], [-7.66, 1.72, 30.3], [-5.95, 4.88, 7.21], [-5.96, 1.92, 7.21], [-4.25, 0.9, 8.71], [-4.25, 3.4, 9.61], [-5.95, 0.9, 10.47], [-5.96, 3.39, 11.37], [-4.25, 2.37, 12.86], [-4.25, 4.4, 12.89], [-5.96, 1.03, 15.92], [-5.96, 3.06, 15.95], [-4.25, 2.03, 17.44], [-4.25, 4.53, 18.33], [-5.96, 2.03, 19.21], [-5.96, 4.53, 20.11], [-4.25, 3.51, 21.6], [-4.25, 0.55, 21.62], [-5.96, 2.17, 24.66], [-5.96, 4.2, 24.68], [-4.25, 3.17, 26.17], [-4.25, 0.68, 27.06], [-5.95, 3.17, 27.93], [-5.95, 0.68, 28.82], [-4.24, 4.62, 30.3], [-4.26, 1.67, 30.34], [-2.55, 4.88, 7.21], [-2.56, 1.92, 7.21], [-0.85, 0.9, 8.71], [-0.85, 3.4, 9.61], [-2.55, 0.9, 10.47], [-2.55, 3.39, 11.37], [-0.85, 2.37, 12.86], [-0.85, 4.4, 12.89], [-2.55, 1.03, 15.92], [-2.55, 3.06, 15.95], [-0.85, 2.03, 17.44], [-0.85, 4.53, 18.33], [-2.55, 2.03, 19.21], [-2.55, 4.53, 20.11], [-0.85, 3.51, 21.6], [-0.85, 0.55, 21.62], [-2.55, 2.17, 24.66], [-2.55, 4.2, 24.68], [-0.85, 3.17, 26.17], [-0.85, 0.68, 27.06], [-2.55, 3.16, 27.93], [-2.55, 0.67, 28.82], [-0.85, 4.61, 30.29], [-0.85, 1.66, 30.34], [-12.76, 4.88, 7.21], [-12.77, 1.92, 7.21], [-11.06, 0.9, 8.71], [-11.06, 3.4, 9.61], [-12.76, 0.9, 10.47], [-12.76, 3.39, 11.37], [-11.06, 2.37, 12.86], [-11.06, 4.4, 12.89], [-12.76, 1.03, 15.92], [-12.76, 3.06, 15.95], [-11.06, 2.03, 17.44], [-11.06, 4.53, 18.33], [-12.76, 2.03, 19.21], [-12.76, 4.53, 20.11], [-11.06, 3.51, 21.6], [-11.06, 0.55, 21.62], [-12.76, 2.17, 24.66], [-12.76, 4.2, 24.68], [-11.06, 3.17, 26.17], [-11.06, 0.68, 27.06], [-12.76, 3.17, 27.93], [-12.76, 0.68, 28.82], [-11.06, 4.67, 30.34], [-11.05, 1.71, 30.3], [-0.18, 0.01, 50.39], [-13.03, 3.75, 50.39], [-13.08, 3.76, 47.02], [-0.23, 0.02, 47.02], [-0.21, 0.02, 43.62], [-13.06, 3.76, 43.62], [-13.07, 3.76, 40.37], [-0.22, 0.02, 40.37], [-0.19, 0.01, 36.98], [-13.04, 3.75, 36.98], [-13.06, 3.76, 33.64], [-0.22, 0.02, 33.64], [-2.45, 1.26, 50.39], [-1.69, 0.01, 50.39], [-1.73, 0.02, 47.02], [-2.5, 1.27, 47.02], [-2.48, 1.27, 43.62], [-1.72, 0.02, 43.62], [-1.72, 0.02, 40.37], [-2.49, 1.27, 40.37], [-2.46, 1.26, 36.98], [-1.7, 0.01, 36.98], [-1.72, 0.02, 33.63], [-2.49, 1.26, 33.63], [-0.18, 2.5, 50.39], [-13.03, 1.26, 50.39], [-13.08, 1.26, 47.02], [-0.23, 2.51, 47.02], [-0.21, 2.51, 43.62], [-13.06, 1.27, 43.62], [-13.07, 1.27, 40.37], [-0.22, 2.51, 40.37], [-0.19, 2.51, 36.98], [-13.04, 1.26, 36.98], [-13.06, 1.26, 33.64], [-0.22, 2.51, 33.64], [-2.45, 3.75, 50.39], [-1.69, 2.5, 50.39], [-1.73, 2.51, 47.02], [-2.5, 3.76, 47.02], [-2.48, 3.76, 43.62], [-1.72, 2.52, 43.62], [-1.72, 2.51, 40.37], [-2.49, 3.76, 40.37], [-2.46, 3.75, 36.98], [-1.7, 2.51, 36.98], [-1.72, 2.51, 33.62], [-2.49, 3.76, 33.62], [-4.72, 0.01, 50.39], [-3.96, 3.75, 50.39], [-4.0, 3.76, 47.02], [-4.77, 0.02, 47.02], [-4.75, 0.02, 43.62], [-3.99, 3.76, 43.62], [-3.99, 3.76, 40.37], [-4.76, 0.02, 40.37], [-4.73, 0.01, 36.98], [-3.97, 3.75, 36.98], [-3.99, 3.76, 33.63], [-4.76, 0.02, 33.65], [-6.99, 1.26, 50.39], [-6.22, 0.01, 50.39], [-6.27, 0.02, 47.02], [-7.04, 1.27, 47.02], [-7.02, 1.27, 43.62], [-6.25, 0.02, 43.62], [-6.26, 0.02, 40.37], [-7.03, 1.27, 40.37], [-7.0, 1.26, 36.98], [-6.23, 0.01, 36.98], [-6.26, 0.02, 33.64], [-7.02, 1.26, 33.64], [-4.72, 2.5, 50.39], [-3.96, 1.26, 50.39], [-4.0, 1.26, 47.02], [-4.77, 2.51, 47.02], [-4.75, 2.51, 43.62], [-3.99, 1.27, 43.62], [-3.99, 1.27, 40.37], [-4.76, 2.51, 40.37], [-4.73, 2.51, 36.98], [-3.97, 1.26, 36.98], [-3.99, 1.27, 33.63], [-4.76, 2.51, 33.64], [-6.99, 3.75, 50.39], [-6.22, 2.5, 50.39], [-6.27, 2.51, 47.02], [-7.04, 3.76, 47.02], [-7.02, 3.76, 43.62], [-6.25, 2.52, 43.62], [-6.26, 2.51, 40.37], [-7.03, 3.76, 40.37], [-7.0, 3.75, 36.98], [-6.24, 2.51, 36.98], [-6.26, 2.51, 33.64], [-7.02, 3.76, 33.64], [-9.26, 0.01, 50.39], [-8.49, 3.75, 50.39], [-8.54, 3.76, 47.02], [-9.3, 0.02, 47.02], [-9.29, 0.02, 43.62], [-8.52, 3.76, 43.62], [-8.53, 3.76, 40.37], [-9.29, 0.02, 40.37], [-9.27, 0.01, 36.98], [-8.5, 3.75, 36.98], [-8.53, 3.76, 33.62], [-9.29, 0.02, 33.63], [-11.53, 1.26, 50.39], [-10.76, 0.01, 50.39], [-10.81, 0.02, 47.02], [-11.57, 1.27, 47.02], [-11.56, 1.27, 43.62], [-10.79, 0.02, 43.62], [-10.8, 0.02, 40.37], [-11.56, 1.27, 40.37], [-11.54, 1.26, 36.98], [-10.77, 0.01, 36.98], [-10.8, 0.02, 33.63], [-11.56, 1.26, 33.65], [-9.26, 2.5, 50.39], [-8.49, 1.26, 50.39], [-8.54, 1.26, 47.02], [-9.3, 2.51, 47.02], [-9.29, 2.51, 43.62], [-8.52, 1.27, 43.62], [-8.53, 1.27, 40.37], [-9.29, 2.51, 40.37], [-9.27, 2.51, 36.98], [-8.5, 1.26, 36.98], [-8.53, 1.26, 33.63], [-9.29, 2.51, 33.62], [-11.53, 3.75, 50.39], [-10.76, 2.5, 50.39], [-10.81, 2.51, 47.02], [-11.57, 3.76, 47.02], [-11.56, 3.76, 43.62], [-10.79, 2.52, 43.62], [-10.8, 2.51, 40.37], [-11.56, 3.76, 40.37], [-11.54, 3.75, 36.98], [-10.77, 2.51, 36.98], [-10.8, 2.51, 33.63], [-11.56, 3.76, 33.64]], "relaxed_positions_A": [[-9.35, 4.88, 7.21], [-9.36, 1.92, 7.21], [-7.66, 0.9, 8.71], [-7.66, 3.4, 9.61], [-9.36, 0.9, 10.47], [-9.36, 3.39, 11.37], [-7.66, 2.37, 12.86], [-7.66, 4.4, 12.89], [-9.36, 1.03, 15.92], [-9.36, 3.06, 15.95], [-7.66, 2.03, 17.44], [-7.66, 4.53, 18.33], [-9.36, 2.03, 19.21], [-9.36, 4.53, 20.11], [-7.66, 3.51, 21.6], [-7.66, 0.55, 21.62], [-9.36, 2.17, 24.66], [-9.36, 4.2, 24.68], [-7.66, 3.17, 26.17], [-7.65, 0.68, 27.07], [-9.36, 3.18, 27.94], [-9.35, 0.69, 28.84], [-7.65, 4.66, 30.35], [-7.65, 1.71, 30.32], [-5.95, 4.88, 7.21], [-5.96, 1.92, 7.21], [-4.25, 0.9, 8.71], [-4.25, 3.4, 9.61], [-5.95, 0.9, 10.47], [-5.96, 3.39, 11.37], [-4.25, 2.37, 12.86], [-4.25, 4.4, 12.89], [-5.96, 1.03, 15.92], [-5.96, 3.06, 15.95], [-4.25, 2.03, 17.44], [-4.25, 4.53, 18.33], [-5.96, 2.03, 19.21], [-5.96, 4.53, 20.11], [-4.25, 3.51, 21.6], [-4.25, 0.55, 21.62], [-5.96, 2.17, 24.66], [-5.96, 4.2, 24.68], [-4.25, 3.17, 26.17], [-4.25, 0.68, 27.07], [-5.95, 3.17, 27.94], [-5.95, 0.68, 28.84], [-4.24, 4.63, 30.32], [-4.25, 1.67, 30.35], [-2.55, 4.88, 7.21], [-2.56, 1.92, 7.21], [-0.85, 0.9, 8.71], [-0.85, 3.4, 9.61], [-2.55, 0.9, 10.47], [-2.55, 3.39, 11.37], [-0.85, 2.37, 12.86], [-0.85, 4.4, 12.89], [-2.55, 1.03, 15.92], [-2.55, 3.06, 15.95], [-0.85, 2.03, 17.44], [-0.85, 4.53, 18.33], [-2.55, 2.03, 19.21], [-2.55, 4.53, 20.11], [-0.85, 3.51, 21.6], [-0.85, 0.55, 21.62], [-2.55, 2.17, 24.66], [-2.55, 4.2, 24.68], [-0.85, 3.17, 26.17], [-0.84, 0.68, 27.07], [-2.55, 3.17, 27.94], [-2.55, 0.67, 28.83], [-0.85, 4.63, 30.32], [-0.84, 1.68, 30.35], [-12.76, 4.88, 7.21], [-12.77, 1.92, 7.21], [-11.06, 0.9, 8.71], [-11.06, 3.4, 9.61], [-12.76, 0.9, 10.47], [-12.76, 3.39, 11.37], [-11.06, 2.37, 12.86], [-11.06, 4.4, 12.89], [-12.76, 1.03, 15.92], [-12.76, 3.06, 15.95], [-11.06, 2.03, 17.44], [-11.06, 4.53, 18.33], [-12.76, 2.03, 19.21], [-12.76, 4.53, 20.11], [-11.06, 3.51, 21.6], [-11.06, 0.55, 21.62], [-12.76, 2.17, 24.66], [-12.76, 4.2, 24.68], [-11.06, 3.17, 26.17], [-11.05, 0.68, 27.07], [-12.76, 3.17, 27.94], [-12.76, 0.68, 28.84], [-11.05, 4.67, 30.35], [-11.05, 1.72, 30.32], [-0.22, 0.0, 50.23], [-13.07, 3.74, 50.23], [-13.11, 3.75, 46.86], [-0.27, 0.01, 46.86], [-0.25, 0.01, 43.47], [-13.1, 3.75, 43.47], [-13.1, 3.75, 40.21], [-0.26, 0.01, 40.22], [-0.18, 0.01, 36.96], [-13.03, 3.75, 36.96], [-13.08, 3.75, 33.71], [-0.23, 0.01, 33.71], [-2.49, 1.25, 50.23], [-1.72, 0.0, 50.23], [-1.77, 0.01, 46.86], [-2.54, 1.25, 46.86], [-2.52, 1.26, 43.47], [-1.75, 0.01, 43.47], [-1.76, 0.01, 40.21], [-2.53, 1.26, 40.22], [-2.45, 1.25, 36.96], [-1.68, 0.01, 36.96], [-1.73, 0.01, 33.7], [-2.5, 1.26, 33.69], [-0.22, 2.49, 50.23], [-13.07, 1.25, 50.23], [-13.11, 1.25, 46.86], [-0.27, 2.5, 46.86], [-0.25, 2.5, 43.47], [-13.1, 1.26, 43.47], [-13.1, 1.26, 40.21], [-0.26, 2.5, 40.22], [-0.18, 2.5, 36.96], [-13.03, 1.25, 36.96], [-13.07, 1.26, 33.71], [-0.23, 2.5, 33.7], [-2.49, 3.74, 50.23], [-1.72, 2.49, 50.23], [-1.77, 2.5, 46.86], [-2.54, 3.75, 46.86], [-2.52, 3.75, 43.47], [-1.75, 2.5, 43.47], [-1.76, 2.5, 40.21], [-2.53, 3.75, 40.22], [-2.45, 3.75, 36.96], [-1.68, 2.5, 36.96], [-1.73, 2.5, 33.69], [-2.5, 3.75, 33.69], [-4.76, 0.0, 50.23], [-3.99, 3.74, 50.23], [-4.04, 3.75, 46.86], [-4.81, 0.01, 46.86], [-4.79, 0.01, 43.47], [-4.02, 3.75, 43.47], [-4.03, 3.75, 40.21], [-4.79, 0.01, 40.22], [-4.72, 0.01, 36.96], [-3.95, 3.75, 36.96], [-4.0, 3.75, 33.7], [-4.77, 0.01, 33.71], [-7.03, 1.25, 50.23], [-6.26, 0.0, 50.23], [-6.31, 0.01, 46.86], [-7.07, 1.25, 46.86], [-7.06, 1.26, 43.47], [-6.29, 0.01, 43.47], [-6.3, 0.01, 40.21], [-7.06, 1.26, 40.22], [-6.99, 1.26, 36.96], [-6.22, 0.01, 36.96], [-6.27, 0.01, 33.71], [-7.03, 1.25, 33.7], [-4.76, 2.49, 50.23], [-3.99, 1.25, 50.23], [-4.04, 1.25, 46.86], [-4.81, 2.5, 46.86], [-4.79, 2.5, 43.47], [-4.02, 1.26, 43.47], [-4.03, 1.26, 40.21], [-4.79, 2.5, 40.22], [-4.71, 2.5, 36.96], [-3.95, 1.25, 36.96], [-4.0, 1.26, 33.7], [-4.77, 2.5, 33.71], [-7.03, 3.74, 50.23], [-6.26, 2.49, 50.23], [-6.31, 2.5, 46.86], [-7.07, 3.75, 46.86], [-7.06, 3.75, 43.47], [-6.29, 2.5, 43.47], [-6.3, 2.5, 40.21], [-7.06, 3.75, 40.22], [-6.99, 3.75, 36.96], [-6.22, 2.5, 36.96], [-6.27, 2.5, 33.7], [-7.03, 3.75, 33.7], [-9.29, 0.0, 50.23], [-8.53, 3.74, 50.23], [-8.58, 3.75, 46.86], [-9.34, 0.01, 46.86], [-9.32, 0.01, 43.47], [-8.56, 3.75, 43.47], [-8.57, 3.75, 40.21], [-9.33, 0.01, 40.22], [-9.26, 0.01, 36.96], [-8.49, 3.75, 36.96], [-8.54, 3.75, 33.7], [-9.3, 0.01, 33.69], [-11.56, 1.25, 50.23], [-10.8, 0.0, 50.23], [-10.84, 0.01, 46.86], [-11.61, 1.25, 46.86], [-11.59, 1.26, 43.47], [-10.83, 0.01, 43.47], [-10.83, 0.01, 40.21], [-11.6, 1.26, 40.22], [-11.52, 1.25, 36.96], [-10.76, 0.01, 36.96], [-10.81, 0.01, 33.7], [-11.57, 1.26, 33.71], [-9.29, 2.49, 50.23], [-8.53, 1.25, 50.23], [-8.58, 1.25, 46.86], [-9.34, 2.5, 46.86], [-9.32, 2.5, 43.47], [-8.56, 1.26, 43.47], [-8.57, 1.26, 40.21], [-9.33, 2.5, 40.22], [-9.25, 2.5, 36.96], [-8.49, 1.25, 36.96], [-8.54, 1.26, 33.7], [-9.3, 2.5, 33.69], [-11.56, 3.74, 50.23], [-10.8, 2.49, 50.23], [-10.84, 2.5, 46.86], [-11.61, 3.75, 46.86], [-11.59, 3.75, 43.47], [-10.83, 2.5, 43.47], [-10.83, 2.5, 40.21], [-11.6, 3.75, 40.22], [-11.52, 3.75, 36.96], [-10.76, 2.5, 36.96], [-10.81, 2.5, 33.7], [-11.57, 3.75, 33.71]], "largest_force_eV_per_A": 0.064}, "run_times": ["structure search with the learned potential PET-MAD and D3 (240 atoms): 851 s on 16 vCPUs (AMD EPYC).", "r²SCAN+rVV10 potentials and edges of a bulk crystal in our DFT code, 2 runs (4 to 8 atoms): 3 to 4 s each on 16 vCPUs (AMD EPYC).", "HSE06 band edges of a bulk crystal in our DFT code, 2 runs (4 to 8 atoms): 4 to 6 s each on 16 vCPUs (AMD EPYC).", "r²SCAN+rVV10 relaxation of a slab in our DFT code, 3 runs (96 to 240 atoms): 72 to 792 s each on 16 vCPUs (AMD EPYC).", "r²SCAN+rVV10 single point of a slab in our DFT code, 3 runs (96 to 240 atoms): 48 to 176 s each on 16 vCPUs (AMD EPYC)."]}